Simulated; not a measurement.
{"series": "Thermal ALD from Rh(MeCp)(chd) and H2O", "what_changes": "the film or its face", "about": "These values are gathered from the members' own records, and the series may have further members that aren't given here. A pair of members is compared in the methods that have both. The methods disagree on it if two put it in opposite orders, each by more than any stated margin, and it's otherwise too close to tell if one is within that margin. Signs are counted likewise. A percentage is null where the mean size is within the margin. Agreement between methods doesn't show that they're right.", "quantities": [{"quantity": "the lowest temperature at which the film grows, limited or not, in K", "methods_and_checks": ["Our own mean-field simulations of thermal ALD on one face of the film, every 25 °C from 50 to 650 °C, with rate constants from plane-wave DFT: rev-vdW-DF2's structures and vibrations, and each functional's single points. Doses are 10 Pa of the precursor for 2 s and 100 Pa of each co-reactant for 10 s. optB88-vdW is close kin to rev-vdW-DF2, and RPBE has no dispersion, which can give a molecule a false barrier to landing. The model has only the film's own surface and buries free carbon only where a quantity says so, so it can miss the decomposition that ends a real window. It assumes that by-products never return, so that an uphill cycle can run, that a dose of Si or B limits itself, and that just one layer of a compound film can react in a cycle, and mixes freely. It also assumes that H and a co-reactant's own species don't crowd the precursor's, though in DFT's layers they do. Many windows rest on that, so a note gives rev-vdW-DF2's value with shared crowding where it differs. Each cycle has its own list of steps, whose choice can change a carbon-bearing precursor's growth hundreds of times, and decide whether there is any. A full layer can jam, since a step's products need their whole size in it, which can give a false lack of growth. Growth can be very sensitive to those sizes: making one residue 7% smaller cut one cycle's a hundredfold, and giving fragments that differ only in H their own sizes, in place of one, moved some onsets by over 200 K, in several functionals alike. Growth counts as the film's where it's near its composition, the precursor doesn't go on depositing with its residues, and no one foreign solid stays favoured, with over one atom a nm² of its foreign elements on the face, through all the doses (in unlimited growth, the precursor's) of the last cycle, or of most of the last ones where they swing. One usually is after some dose, so a real film may be impure. Growth doesn't count as self-limited where a longer dose of the precursor, or of a co-reactant with Al or Zn, was found to raise the deposit steeply, to several layers. All four functionals put every checked deposition from a halide, a carbonyl or RuO4 too far uphill, by about half of its enthalpy's mean size, so a lack of growth, or etching, may be false even where they agree. This model missed our pass mark against published processes (70% of each outcome right, and temperatures within 50 K, better than guessing their median and 75% in order). So did an earlier version, whose cases guided its changes. It ran at its own doses, on flat faces, and is fitted to no case, but wasn't built blind to any. Growth counted, self-limited or not, at any temperature that the paper tried, unless one foreign solid stayed favoured. The figures are rev-vdW-DF2's. Its new cases are too few for a pass. Of 6 processes that grew the metal, it grew it in 3, but all of those are just old cases with one more dose. In 6 that grew an oxide or a nitride, it grew no metal, but nothing else either. For 7 precursors, its temperatures of decomposition were a mean 219 K from the published ones (42% of the absolute temperature; +162 K with its sign), or 120 K (23%; +40 K) if their carbon can become graphite, against 85 K for guessing their median. Many of the published ones are only upper bounds, and one is disputed. On the old cases, which are no test of the changes, it grew the metal in 19 of the 24 that did (RPBE in 4, and rev-vdW-DF2 in 2 if every adsorbate crowds every other), and wrongly in 3 of the 11 that didn't. It was off by 78 K (16%; +58 K) in 18 lowest reported temperatures of growth, against 47 K for guessing, and by 267 K (50%; +255 K) in 8 of decomposition, or 126 K (24%; +37 K) with graphite, against 86 K. Temperatures outside 50 to 650 °C count as those ends, and without graphite 9 of the 15 precursors didn't decompose below 650 °C. Most of the processes that grew the metal burn the ligands of Ru, Rh or Ir, and none confirms the model's growth from a chloride, or of a silicide or an aluminide. The model also missed our pass mark on published processes for Co, Cu, Ni, Pt, W and four nitrides, with no silicide or aluminide among them. They were listed beforehand, but the model was then changed after runs on closely related cycles, and a few weren't calculated. In rev-vdW-DF2 it grew the metal in 13 of 15 that did (7 if every adsorbate crowds every other, and 4 in RPBE), though two of those were only a Cu precursor's own decomposition. The count stayed at 13 until more of nitrogen's steps were added, which made it 14, but that came after these results had been seen, so the gain is no test. It grew the metal in just 2 of 12 more that had been set aside as poorer tests. It grew a conducting nitride in 2 of 10 that did, and only from 450 °C. Of 28 that gave an oxide, another nitride or nothing, it wrongly grew the conductor in 11 (4 with that crowding), and nothing in 14. With O₂ or O₃ as the only co-reactant, all 12 processes of Co, Cu, Ni and W really gave oxides, but it gave the metal in 7. It was off by a mean 122 K (23% of the absolute temperature; +89 K with its sign) in 11 lowest reported temperatures of growth, most of all on the nitrides, against 79 K for guessing their median. In 11 temperatures of decomposition, many only bounds and none on Cu or Ni, it was off by 264 K (51%; +264 K), or 135 K (26%; +84 K) with graphite, against 66 K. Those figures count as 650 °C the 2 that didn't grow below that, and the 7 that didn't decompose (1 with graphite)."], "members": [{"member": "Rh(100)", "note": "None up to 923 K in RPBE. With shared crowding, 823 K. At 325 °C rev-vdW-DF2 favours solid C after Rh(MeCp)(chd), by 0.63 eV an atom. The model keeps such atoms on top, for another dose to remove, so a real film may be less pure, or that solid. The precursor's carbon has no sink in the model's main runs, so any that stays shuts the face, and limits the growth by assumption. A lack of deposition by the precursor alone, or a window's upper end, is therefore no sign that it's stable. In the other limit, if its carbon can also become graphite with no barrier, which may be too easy, the precursor alone first goes on depositing at 275 °C in rev-vdW-DF2. Only bare C atoms and chains become graphite, so any other fragments can jam the face, and delay that by over 100 K. Near or below the simulated amounts of O*, DFT's layers rebuild the face or react, so their saturation is unsure, and a real face may go on reacting.", "rev-vdW-DF2": 498.0, "r²SCAN+rVV10": 548.0, "optB88-vdW": 498.0}, {"member": "Rh(111)", "note": "None up to 923 K in RPBE. With shared crowding, 898 K. The cycles already deposit from 623 K in rev-vdW-DF2 (solid C), 623 K in r²SCAN+rVV10 (solid C) and 598 K in optB88-vdW (solid C), and only the favouring of that solid keeps this from counting. How much of it would form wasn't calculated. At 400 °C rev-vdW-DF2 favours solid C after Rh(MeCp)(chd), by 0.81 eV an atom. The model keeps such atoms on top, for another dose to remove, so a real film may be less pure, or that solid. The precursor's carbon has no sink in the model's main runs, so any that stays shuts the face, and limits the growth by assumption. A lack of deposition by the precursor alone, or a window's upper end, is therefore no sign that it's stable. In the other limit, if its carbon can also become graphite with no barrier, which may be too easy, the precursor alone first goes on depositing at 375 °C in rev-vdW-DF2. Only bare C atoms and chains become graphite, so any other fragments can jam the face, and delay that by over 100 K.", "rev-vdW-DF2": 648.0, "r²SCAN+rVV10": 648.0, "optB88-vdW": 648.0}, {"member": "Rh(211)", "note": "With shared crowding, 898 K. The cycles already deposit from 323 K in rev-vdW-DF2 (solid C) and 323 K in optB88-vdW (solid C), and only the favouring of that solid keeps this from counting. How much of it would form wasn't calculated. At 325 °C rev-vdW-DF2 favours solid C after Rh(MeCp)(chd), by 0.87 eV an atom. The model keeps such atoms on top, for another dose to remove, so a real film may be less pure, or that solid. In the model all sites are alike, and each fragment and top has the best place that was found, so on this face every site can act as the step's edge, and the terraces have no paths of their own. As the precursor lands, a ligand already lets go of much of its hold on the metal, so its binding includes that, and its first barriers aren't those of the whole molecule. Whether a search finds such a form is partly chance, and can make similar precursors' binding differ by over 2 eV. The precursor's carbon has no sink in the model's main runs, so any that stays shuts the face, and limits the growth by assumption. A lack of deposition by the precursor alone, or a window's upper end, is therefore no sign that it's stable. In the other limit, if its carbon can also become graphite with no barrier, which may be too easy, the precursor alone first goes on depositing at 100 °C in rev-vdW-DF2. Only bare C atoms and chains become graphite, so any other fragments can jam the face, and delay that by over 100 K. Growth counts as self-limited at 250 to 275 and 350 to 600 °C in rev-vdW-DF2; 125 and 400 to 550 °C in optB88-vdW, though it's unlimited at a lower temperature. Only thresholds tell the two apart, so it may still rise in step with the dose.", "rev-vdW-DF2": 523.0, "r²SCAN+rVV10": 548.0, "optB88-vdW": 598.0, "RPBE": 723.0}], "agreement": {"margin": 25.0, "all methods but RPBE": {"on_each_member's_sign": {"agree": 3, "disagree": 0}, "on_each_pair's_order": {"agree": 2, "disagree": 0, "too_close_to_tell": 1}}, "all methods": {"on_each_member's_sign": {"agree": 3, "disagree": 0}, "on_each_pair's_order": {"agree": 2, "disagree": 0, "too_close_to_tell": 1}}, "r²SCAN+rVV10 against rev-vdW-DF2": {"on_each_member's_sign": {"agree": 3, "disagree": 0}, "on_each_pair's_order": {"agree": 2, "disagree": 0, "too_close_to_tell": 1}, "mean_difference": 25.0, "mean_absolute_difference_as_percent_of_the_mean_size": 4.5, "mean_absolute_difference_in_changes_between_members_as_percent_of_their_mean_size": 33.3}, "optB88-vdW against rev-vdW-DF2": {"on_each_member's_sign": {"agree": 3, "disagree": 0}, "on_each_pair's_order": {"agree": 2, "disagree": 0, "too_close_to_tell": 1}, "mean_difference": 25.0, "mean_absolute_difference_as_percent_of_the_mean_size": 4.5, "mean_absolute_difference_in_changes_between_members_as_percent_of_their_mean_size": 50.0}}}, {"quantity": "the lowest temperature at which the precursor by itself goes on depositing its metal, or a carbide, nitride, oxide or phosphide of it, in K", "methods_and_checks": ["Our own mean-field simulations of thermal ALD on one face of the film, every 25 °C from 50 to 650 °C, with rate constants from plane-wave DFT: rev-vdW-DF2's structures and vibrations, and each functional's single points. Doses are 10 Pa of the precursor for 2 s and 100 Pa of each co-reactant for 10 s. optB88-vdW is close kin to rev-vdW-DF2, and RPBE has no dispersion, which can give a molecule a false barrier to landing. The model has only the film's own surface and buries free carbon only where a quantity says so, so it can miss the decomposition that ends a real window. It assumes that by-products never return, so that an uphill cycle can run, that a dose of Si or B limits itself, and that just one layer of a compound film can react in a cycle, and mixes freely. It also assumes that H and a co-reactant's own species don't crowd the precursor's, though in DFT's layers they do. Many windows rest on that, so a note gives rev-vdW-DF2's value with shared crowding where it differs. Each cycle has its own list of steps, whose choice can change a carbon-bearing precursor's growth hundreds of times, and decide whether there is any. A full layer can jam, since a step's products need their whole size in it, which can give a false lack of growth. Growth can be very sensitive to those sizes: making one residue 7% smaller cut one cycle's a hundredfold, and giving fragments that differ only in H their own sizes, in place of one, moved some onsets by over 200 K, in several functionals alike. Growth counts as the film's where it's near its composition, the precursor doesn't go on depositing with its residues, and no one foreign solid stays favoured, with over one atom a nm² of its foreign elements on the face, through all the doses (in unlimited growth, the precursor's) of the last cycle, or of most of the last ones where they swing. One usually is after some dose, so a real film may be impure. Growth doesn't count as self-limited where a longer dose of the precursor, or of a co-reactant with Al or Zn, was found to raise the deposit steeply, to several layers. All four functionals put every checked deposition from a halide, a carbonyl or RuO4 too far uphill, by about half of its enthalpy's mean size, so a lack of growth, or etching, may be false even where they agree. This model missed our pass mark against published processes (70% of each outcome right, and temperatures within 50 K, better than guessing their median and 75% in order). So did an earlier version, whose cases guided its changes. It ran at its own doses, on flat faces, and is fitted to no case, but wasn't built blind to any. Growth counted, self-limited or not, at any temperature that the paper tried, unless one foreign solid stayed favoured. The figures are rev-vdW-DF2's. Its new cases are too few for a pass. Of 6 processes that grew the metal, it grew it in 3, but all of those are just old cases with one more dose. In 6 that grew an oxide or a nitride, it grew no metal, but nothing else either. For 7 precursors, its temperatures of decomposition were a mean 219 K from the published ones (42% of the absolute temperature; +162 K with its sign), or 120 K (23%; +40 K) if their carbon can become graphite, against 85 K for guessing their median. Many of the published ones are only upper bounds, and one is disputed. On the old cases, which are no test of the changes, it grew the metal in 19 of the 24 that did (RPBE in 4, and rev-vdW-DF2 in 2 if every adsorbate crowds every other), and wrongly in 3 of the 11 that didn't. It was off by 78 K (16%; +58 K) in 18 lowest reported temperatures of growth, against 47 K for guessing, and by 267 K (50%; +255 K) in 8 of decomposition, or 126 K (24%; +37 K) with graphite, against 86 K. Temperatures outside 50 to 650 °C count as those ends, and without graphite 9 of the 15 precursors didn't decompose below 650 °C. Most of the processes that grew the metal burn the ligands of Ru, Rh or Ir, and none confirms the model's growth from a chloride, or of a silicide or an aluminide. The model also missed our pass mark on published processes for Co, Cu, Ni, Pt, W and four nitrides, with no silicide or aluminide among them. They were listed beforehand, but the model was then changed after runs on closely related cycles, and a few weren't calculated. In rev-vdW-DF2 it grew the metal in 13 of 15 that did (7 if every adsorbate crowds every other, and 4 in RPBE), though two of those were only a Cu precursor's own decomposition. The count stayed at 13 until more of nitrogen's steps were added, which made it 14, but that came after these results had been seen, so the gain is no test. It grew the metal in just 2 of 12 more that had been set aside as poorer tests. It grew a conducting nitride in 2 of 10 that did, and only from 450 °C. Of 28 that gave an oxide, another nitride or nothing, it wrongly grew the conductor in 11 (4 with that crowding), and nothing in 14. With O₂ or O₃ as the only co-reactant, all 12 processes of Co, Cu, Ni and W really gave oxides, but it gave the metal in 7. It was off by a mean 122 K (23% of the absolute temperature; +89 K with its sign) in 11 lowest reported temperatures of growth, most of all on the nitrides, against 79 K for guessing their median. In 11 temperatures of decomposition, many only bounds and none on Cu or Ni, it was off by 264 K (51%; +264 K), or 135 K (26%; +84 K) with graphite, against 66 K. Those figures count as 650 °C the 2 that didn't grow below that, and the 7 that didn't decompose (1 with graphite)."], "members": [{"member": "Rh(100)", "note": "No temperature can be given in rev-vdW-DF2, r²SCAN+rVV10, optB88-vdW and RPBE. The precursor's carbon has no sink in the model's main runs, so any that stays shuts the face, and limits the growth by assumption. A lack of deposition by the precursor alone, or a window's upper end, is therefore no sign that it's stable. In the other limit, if its carbon can also become graphite with no barrier, which may be too easy, the precursor alone first goes on depositing at 275 °C in rev-vdW-DF2. Only bare C atoms and chains become graphite, so any other fragments can jam the face, and delay that by over 100 K."}, {"member": "Rh(111)", "note": "No temperature can be given in rev-vdW-DF2, r²SCAN+rVV10 and RPBE. The precursor's carbon has no sink in the model's main runs, so any that stays shuts the face, and limits the growth by assumption. A lack of deposition by the precursor alone, or a window's upper end, is therefore no sign that it's stable. In the other limit, if its carbon can also become graphite with no barrier, which may be too easy, the precursor alone first goes on depositing at 375 °C in rev-vdW-DF2. Only bare C atoms and chains become graphite, so any other fragments can jam the face, and delay that by over 100 K.", "optB88-vdW": 848.0}, {"member": "Rh(211)", "note": "No temperature can be given in r²SCAN+rVV10 and RPBE. Perhaps lower in optB88-vdW. With shared crowding, 323 K. In the model all sites are alike, and each fragment and top has the best place that was found, so on this face every site can act as the step's edge, and the terraces have no paths of their own. As the precursor lands, a ligand already lets go of much of its hold on the metal, so its binding includes that, and its first barriers aren't those of the whole molecule. Whether a search finds such a form is partly chance, and can make similar precursors' binding differ by over 2 eV. The precursor's carbon has no sink in the model's main runs, so any that stays shuts the face, and limits the growth by assumption. A lack of deposition by the precursor alone, or a window's upper end, is therefore no sign that it's stable. In the other limit, if its carbon can also become graphite with no barrier, which may be too easy, the precursor alone first goes on depositing at 100 °C in rev-vdW-DF2. Only bare C atoms and chains become graphite, so any other fragments can jam the face, and delay that by over 100 K.", "rev-vdW-DF2": 448.0, "optB88-vdW": 323.0}]}, {"quantity": "the lowest temperature at which one dose of the precursor by itself leaves a C atom a nm² in broken ligands, in K", "methods_and_checks": ["Our own mean-field simulations of thermal ALD on one face of the film, every 25 °C from 50 to 650 °C, with rate constants from plane-wave DFT: rev-vdW-DF2's structures and vibrations, and each functional's single points. Doses are 10 Pa of the precursor for 2 s and 100 Pa of each co-reactant for 10 s. optB88-vdW is close kin to rev-vdW-DF2, and RPBE has no dispersion, which can give a molecule a false barrier to landing. The model has only the film's own surface and buries free carbon only where a quantity says so, so it can miss the decomposition that ends a real window. It assumes that by-products never return, so that an uphill cycle can run, that a dose of Si or B limits itself, and that just one layer of a compound film can react in a cycle, and mixes freely. It also assumes that H and a co-reactant's own species don't crowd the precursor's, though in DFT's layers they do. Many windows rest on that, so a note gives rev-vdW-DF2's value with shared crowding where it differs. Each cycle has its own list of steps, whose choice can change a carbon-bearing precursor's growth hundreds of times, and decide whether there is any. A full layer can jam, since a step's products need their whole size in it, which can give a false lack of growth. Growth can be very sensitive to those sizes: making one residue 7% smaller cut one cycle's a hundredfold, and giving fragments that differ only in H their own sizes, in place of one, moved some onsets by over 200 K, in several functionals alike. Growth counts as the film's where it's near its composition, the precursor doesn't go on depositing with its residues, and no one foreign solid stays favoured, with over one atom a nm² of its foreign elements on the face, through all the doses (in unlimited growth, the precursor's) of the last cycle, or of most of the last ones where they swing. One usually is after some dose, so a real film may be impure. Growth doesn't count as self-limited where a longer dose of the precursor, or of a co-reactant with Al or Zn, was found to raise the deposit steeply, to several layers. All four functionals put every checked deposition from a halide, a carbonyl or RuO4 too far uphill, by about half of its enthalpy's mean size, so a lack of growth, or etching, may be false even where they agree. This model missed our pass mark against published processes (70% of each outcome right, and temperatures within 50 K, better than guessing their median and 75% in order). So did an earlier version, whose cases guided its changes. It ran at its own doses, on flat faces, and is fitted to no case, but wasn't built blind to any. Growth counted, self-limited or not, at any temperature that the paper tried, unless one foreign solid stayed favoured. The figures are rev-vdW-DF2's. Its new cases are too few for a pass. Of 6 processes that grew the metal, it grew it in 3, but all of those are just old cases with one more dose. In 6 that grew an oxide or a nitride, it grew no metal, but nothing else either. For 7 precursors, its temperatures of decomposition were a mean 219 K from the published ones (42% of the absolute temperature; +162 K with its sign), or 120 K (23%; +40 K) if their carbon can become graphite, against 85 K for guessing their median. Many of the published ones are only upper bounds, and one is disputed. On the old cases, which are no test of the changes, it grew the metal in 19 of the 24 that did (RPBE in 4, and rev-vdW-DF2 in 2 if every adsorbate crowds every other), and wrongly in 3 of the 11 that didn't. It was off by 78 K (16%; +58 K) in 18 lowest reported temperatures of growth, against 47 K for guessing, and by 267 K (50%; +255 K) in 8 of decomposition, or 126 K (24%; +37 K) with graphite, against 86 K. Temperatures outside 50 to 650 °C count as those ends, and without graphite 9 of the 15 precursors didn't decompose below 650 °C. Most of the processes that grew the metal burn the ligands of Ru, Rh or Ir, and none confirms the model's growth from a chloride, or of a silicide or an aluminide. The model also missed our pass mark on published processes for Co, Cu, Ni, Pt, W and four nitrides, with no silicide or aluminide among them. They were listed beforehand, but the model was then changed after runs on closely related cycles, and a few weren't calculated. In rev-vdW-DF2 it grew the metal in 13 of 15 that did (7 if every adsorbate crowds every other, and 4 in RPBE), though two of those were only a Cu precursor's own decomposition. The count stayed at 13 until more of nitrogen's steps were added, which made it 14, but that came after these results had been seen, so the gain is no test. It grew the metal in just 2 of 12 more that had been set aside as poorer tests. It grew a conducting nitride in 2 of 10 that did, and only from 450 °C. Of 28 that gave an oxide, another nitride or nothing, it wrongly grew the conductor in 11 (4 with that crowding), and nothing in 14. With O₂ or O₃ as the only co-reactant, all 12 processes of Co, Cu, Ni and W really gave oxides, but it gave the metal in 7. It was off by a mean 122 K (23% of the absolute temperature; +89 K with its sign) in 11 lowest reported temperatures of growth, most of all on the nitrides, against 79 K for guessing their median. In 11 temperatures of decomposition, many only bounds and none on Cu or Ni, it was off by 264 K (51%; +264 K), or 135 K (26%; +84 K) with graphite, against 66 K. Those figures count as 650 °C the 2 that didn't grow below that, and the 7 that didn't decompose (1 with graphite)."], "members": [{"member": "Rh(100)", "note": "None up to 923 K in RPBE. Perhaps lower in rev-vdW-DF2, r²SCAN+rVV10 and optB88-vdW. The precursor's carbon has no sink in the model's main runs, so any that stays shuts the face, and limits the growth by assumption. A lack of deposition by the precursor alone, or a window's upper end, is therefore no sign that it's stable. In the other limit, if its carbon can also become graphite with no barrier, which may be too easy, the precursor alone first goes on depositing at 275 °C in rev-vdW-DF2. Only bare C atoms and chains become graphite, so any other fragments can jam the face, and delay that by over 100 K.", "rev-vdW-DF2": 323.0, "r²SCAN+rVV10": 323.0, "optB88-vdW": 323.0}, {"member": "Rh(111)", "note": "None up to 923 K in RPBE. Perhaps lower in rev-vdW-DF2, r²SCAN+rVV10 and optB88-vdW. The precursor's carbon has no sink in the model's main runs, so any that stays shuts the face, and limits the growth by assumption. A lack of deposition by the precursor alone, or a window's upper end, is therefore no sign that it's stable. In the other limit, if its carbon can also become graphite with no barrier, which may be too easy, the precursor alone first goes on depositing at 375 °C in rev-vdW-DF2. Only bare C atoms and chains become graphite, so any other fragments can jam the face, and delay that by over 100 K.", "rev-vdW-DF2": 323.0, "r²SCAN+rVV10": 323.0, "optB88-vdW": 323.0}, {"member": "Rh(211)", "note": "Perhaps lower in rev-vdW-DF2, r²SCAN+rVV10, optB88-vdW and RPBE. In the model all sites are alike, and each fragment and top has the best place that was found, so on this face every site can act as the step's edge, and the terraces have no paths of their own. As the precursor lands, a ligand already lets go of much of its hold on the metal, so its binding includes that, and its first barriers aren't those of the whole molecule. Whether a search finds such a form is partly chance, and can make similar precursors' binding differ by over 2 eV. The precursor's carbon has no sink in the model's main runs, so any that stays shuts the face, and limits the growth by assumption. A lack of deposition by the precursor alone, or a window's upper end, is therefore no sign that it's stable. In the other limit, if its carbon can also become graphite with no barrier, which may be too easy, the precursor alone first goes on depositing at 100 °C in rev-vdW-DF2. Only bare C atoms and chains become graphite, so any other fragments can jam the face, and delay that by over 100 K.", "rev-vdW-DF2": 323.0, "r²SCAN+rVV10": 323.0, "optB88-vdW": 323.0, "RPBE": 323.0}], "agreement": {"margin": 25.0, "all methods but RPBE": {"on_each_member's_sign": {"agree": 3, "disagree": 0}, "on_each_pair's_order": {"agree": 0, "disagree": 0, "too_close_to_tell": 3}}, "all methods": {"on_each_member's_sign": {"agree": 3, "disagree": 0}, "on_each_pair's_order": {"agree": 0, "disagree": 0, "too_close_to_tell": 3}}, "r²SCAN+rVV10 against rev-vdW-DF2": {"on_each_member's_sign": {"agree": 3, "disagree": 0}, "on_each_pair's_order": {"agree": 0, "disagree": 0, "too_close_to_tell": 3}, "mean_difference": 0.0, "mean_absolute_difference_as_percent_of_the_mean_size": 0.0, "mean_absolute_difference_in_changes_between_members_as_percent_of_their_mean_size": null}, "optB88-vdW against rev-vdW-DF2": {"on_each_member's_sign": {"agree": 3, "disagree": 0}, "on_each_pair's_order": {"agree": 0, "disagree": 0, "too_close_to_tell": 3}, "mean_difference": 0.0, "mean_absolute_difference_as_percent_of_the_mean_size": 0.0, "mean_absolute_difference_in_changes_between_members_as_percent_of_their_mean_size": null}}}, {"quantity": "the lowest temperature at which the precursor by itself goes on depositing if its carbon can also become graphite with no barrier, in K", "methods_and_checks": ["Our own mean-field simulations of thermal ALD on one face of the film, every 25 °C from 50 to 650 °C, with rate constants from plane-wave DFT: rev-vdW-DF2's structures and vibrations, and each functional's single points. Doses are 10 Pa of the precursor for 2 s and 100 Pa of each co-reactant for 10 s. optB88-vdW is close kin to rev-vdW-DF2, and RPBE has no dispersion, which can give a molecule a false barrier to landing. The model has only the film's own surface and buries free carbon only where a quantity says so, so it can miss the decomposition that ends a real window. It assumes that by-products never return, so that an uphill cycle can run, that a dose of Si or B limits itself, and that just one layer of a compound film can react in a cycle, and mixes freely. It also assumes that H and a co-reactant's own species don't crowd the precursor's, though in DFT's layers they do. Many windows rest on that, so a note gives rev-vdW-DF2's value with shared crowding where it differs. Each cycle has its own list of steps, whose choice can change a carbon-bearing precursor's growth hundreds of times, and decide whether there is any. A full layer can jam, since a step's products need their whole size in it, which can give a false lack of growth. Growth can be very sensitive to those sizes: making one residue 7% smaller cut one cycle's a hundredfold, and giving fragments that differ only in H their own sizes, in place of one, moved some onsets by over 200 K, in several functionals alike. Growth counts as the film's where it's near its composition, the precursor doesn't go on depositing with its residues, and no one foreign solid stays favoured, with over one atom a nm² of its foreign elements on the face, through all the doses (in unlimited growth, the precursor's) of the last cycle, or of most of the last ones where they swing. One usually is after some dose, so a real film may be impure. Growth doesn't count as self-limited where a longer dose of the precursor, or of a co-reactant with Al or Zn, was found to raise the deposit steeply, to several layers. All four functionals put every checked deposition from a halide, a carbonyl or RuO4 too far uphill, by about half of its enthalpy's mean size, so a lack of growth, or etching, may be false even where they agree. This model missed our pass mark against published processes (70% of each outcome right, and temperatures within 50 K, better than guessing their median and 75% in order). So did an earlier version, whose cases guided its changes. It ran at its own doses, on flat faces, and is fitted to no case, but wasn't built blind to any. Growth counted, self-limited or not, at any temperature that the paper tried, unless one foreign solid stayed favoured. The figures are rev-vdW-DF2's. Its new cases are too few for a pass. Of 6 processes that grew the metal, it grew it in 3, but all of those are just old cases with one more dose. In 6 that grew an oxide or a nitride, it grew no metal, but nothing else either. For 7 precursors, its temperatures of decomposition were a mean 219 K from the published ones (42% of the absolute temperature; +162 K with its sign), or 120 K (23%; +40 K) if their carbon can become graphite, against 85 K for guessing their median. Many of the published ones are only upper bounds, and one is disputed. On the old cases, which are no test of the changes, it grew the metal in 19 of the 24 that did (RPBE in 4, and rev-vdW-DF2 in 2 if every adsorbate crowds every other), and wrongly in 3 of the 11 that didn't. It was off by 78 K (16%; +58 K) in 18 lowest reported temperatures of growth, against 47 K for guessing, and by 267 K (50%; +255 K) in 8 of decomposition, or 126 K (24%; +37 K) with graphite, against 86 K. Temperatures outside 50 to 650 °C count as those ends, and without graphite 9 of the 15 precursors didn't decompose below 650 °C. Most of the processes that grew the metal burn the ligands of Ru, Rh or Ir, and none confirms the model's growth from a chloride, or of a silicide or an aluminide. The model also missed our pass mark on published processes for Co, Cu, Ni, Pt, W and four nitrides, with no silicide or aluminide among them. They were listed beforehand, but the model was then changed after runs on closely related cycles, and a few weren't calculated. In rev-vdW-DF2 it grew the metal in 13 of 15 that did (7 if every adsorbate crowds every other, and 4 in RPBE), though two of those were only a Cu precursor's own decomposition. The count stayed at 13 until more of nitrogen's steps were added, which made it 14, but that came after these results had been seen, so the gain is no test. It grew the metal in just 2 of 12 more that had been set aside as poorer tests. It grew a conducting nitride in 2 of 10 that did, and only from 450 °C. Of 28 that gave an oxide, another nitride or nothing, it wrongly grew the conductor in 11 (4 with that crowding), and nothing in 14. With O₂ or O₃ as the only co-reactant, all 12 processes of Co, Cu, Ni and W really gave oxides, but it gave the metal in 7. It was off by a mean 122 K (23% of the absolute temperature; +89 K with its sign) in 11 lowest reported temperatures of growth, most of all on the nitrides, against 79 K for guessing their median. In 11 temperatures of decomposition, many only bounds and none on Cu or Ni, it was off by 264 K (51%; +264 K), or 135 K (26%; +84 K) with graphite, against 66 K. Those figures count as 650 °C the 2 that didn't grow below that, and the 7 that didn't decompose (1 with graphite)."], "members": [{"member": "Rh(100)", "note": "No temperature can be given in RPBE. The precursor's carbon has no sink in the model's main runs, so any that stays shuts the face, and limits the growth by assumption. A lack of deposition by the precursor alone, or a window's upper end, is therefore no sign that it's stable. In the other limit, if its carbon can also become graphite with no barrier, which may be too easy, the precursor alone first goes on depositing at 275 °C in rev-vdW-DF2. Only bare C atoms and chains become graphite, so any other fragments can jam the face, and delay that by over 100 K.", "rev-vdW-DF2": 548.0, "r²SCAN+rVV10": 573.0, "optB88-vdW": 548.0}, {"member": "Rh(111)", "note": "No temperature can be given in RPBE. The precursor's carbon has no sink in the model's main runs, so any that stays shuts the face, and limits the growth by assumption. A lack of deposition by the precursor alone, or a window's upper end, is therefore no sign that it's stable. In the other limit, if its carbon can also become graphite with no barrier, which may be too easy, the precursor alone first goes on depositing at 375 °C in rev-vdW-DF2. Only bare C atoms and chains become graphite, so any other fragments can jam the face, and delay that by over 100 K.", "rev-vdW-DF2": 648.0, "r²SCAN+rVV10": 673.0, "optB88-vdW": 648.0}, {"member": "Rh(211)", "note": "No temperature can be given in RPBE. Perhaps lower in optB88-vdW. With shared crowding, 323 K. In the model all sites are alike, and each fragment and top has the best place that was found, so on this face every site can act as the step's edge, and the terraces have no paths of their own. As the precursor lands, a ligand already lets go of much of its hold on the metal, so its binding includes that, and its first barriers aren't those of the whole molecule. Whether a search finds such a form is partly chance, and can make similar precursors' binding differ by over 2 eV. The precursor's carbon has no sink in the model's main runs, so any that stays shuts the face, and limits the growth by assumption. A lack of deposition by the precursor alone, or a window's upper end, is therefore no sign that it's stable. In the other limit, if its carbon can also become graphite with no barrier, which may be too easy, the precursor alone first goes on depositing at 100 °C in rev-vdW-DF2. Only bare C atoms and chains become graphite, so any other fragments can jam the face, and delay that by over 100 K.", "rev-vdW-DF2": 373.0, "r²SCAN+rVV10": 548.0, "optB88-vdW": 323.0}], "agreement": {"margin": 25.0, "all methods": {"on_each_member's_sign": {"agree": 3, "disagree": 0}, "on_each_pair's_order": {"agree": 2, "disagree": 0, "too_close_to_tell": 1}}, "r²SCAN+rVV10 against rev-vdW-DF2": {"on_each_member's_sign": {"agree": 3, "disagree": 0}, "on_each_pair's_order": {"agree": 2, "disagree": 0, "too_close_to_tell": 1}, "mean_difference": 75.0, "mean_absolute_difference_as_percent_of_the_mean_size": 14.3, "mean_absolute_difference_in_changes_between_members_as_percent_of_their_mean_size": 54.5}, "optB88-vdW against rev-vdW-DF2": {"on_each_member's_sign": {"agree": 3, "disagree": 0}, "on_each_pair's_order": {"agree": 3, "disagree": 0}, "mean_difference": -16.7, "mean_absolute_difference_as_percent_of_the_mean_size": 3.2, "mean_absolute_difference_in_changes_between_members_as_percent_of_their_mean_size": 18.2}}}, {"quantity": "the width of the film's window of self-limited growth up to 400 °C, in K (25 for each temperature in it)", "methods_and_checks": ["Our own mean-field simulations of thermal ALD on one face of the film, every 25 °C from 50 to 650 °C, with rate constants from plane-wave DFT: rev-vdW-DF2's structures and vibrations, and each functional's single points. Doses are 10 Pa of the precursor for 2 s and 100 Pa of each co-reactant for 10 s. optB88-vdW is close kin to rev-vdW-DF2, and RPBE has no dispersion, which can give a molecule a false barrier to landing. The model has only the film's own surface and buries free carbon only where a quantity says so, so it can miss the decomposition that ends a real window. It assumes that by-products never return, so that an uphill cycle can run, that a dose of Si or B limits itself, and that just one layer of a compound film can react in a cycle, and mixes freely. It also assumes that H and a co-reactant's own species don't crowd the precursor's, though in DFT's layers they do. Many windows rest on that, so a note gives rev-vdW-DF2's value with shared crowding where it differs. Each cycle has its own list of steps, whose choice can change a carbon-bearing precursor's growth hundreds of times, and decide whether there is any. A full layer can jam, since a step's products need their whole size in it, which can give a false lack of growth. Growth can be very sensitive to those sizes: making one residue 7% smaller cut one cycle's a hundredfold, and giving fragments that differ only in H their own sizes, in place of one, moved some onsets by over 200 K, in several functionals alike. Growth counts as the film's where it's near its composition, the precursor doesn't go on depositing with its residues, and no one foreign solid stays favoured, with over one atom a nm² of its foreign elements on the face, through all the doses (in unlimited growth, the precursor's) of the last cycle, or of most of the last ones where they swing. One usually is after some dose, so a real film may be impure. Growth doesn't count as self-limited where a longer dose of the precursor, or of a co-reactant with Al or Zn, was found to raise the deposit steeply, to several layers. All four functionals put every checked deposition from a halide, a carbonyl or RuO4 too far uphill, by about half of its enthalpy's mean size, so a lack of growth, or etching, may be false even where they agree. This model missed our pass mark against published processes (70% of each outcome right, and temperatures within 50 K, better than guessing their median and 75% in order). So did an earlier version, whose cases guided its changes. It ran at its own doses, on flat faces, and is fitted to no case, but wasn't built blind to any. Growth counted, self-limited or not, at any temperature that the paper tried, unless one foreign solid stayed favoured. The figures are rev-vdW-DF2's. Its new cases are too few for a pass. Of 6 processes that grew the metal, it grew it in 3, but all of those are just old cases with one more dose. In 6 that grew an oxide or a nitride, it grew no metal, but nothing else either. For 7 precursors, its temperatures of decomposition were a mean 219 K from the published ones (42% of the absolute temperature; +162 K with its sign), or 120 K (23%; +40 K) if their carbon can become graphite, against 85 K for guessing their median. Many of the published ones are only upper bounds, and one is disputed. On the old cases, which are no test of the changes, it grew the metal in 19 of the 24 that did (RPBE in 4, and rev-vdW-DF2 in 2 if every adsorbate crowds every other), and wrongly in 3 of the 11 that didn't. It was off by 78 K (16%; +58 K) in 18 lowest reported temperatures of growth, against 47 K for guessing, and by 267 K (50%; +255 K) in 8 of decomposition, or 126 K (24%; +37 K) with graphite, against 86 K. Temperatures outside 50 to 650 °C count as those ends, and without graphite 9 of the 15 precursors didn't decompose below 650 °C. Most of the processes that grew the metal burn the ligands of Ru, Rh or Ir, and none confirms the model's growth from a chloride, or of a silicide or an aluminide. The model also missed our pass mark on published processes for Co, Cu, Ni, Pt, W and four nitrides, with no silicide or aluminide among them. They were listed beforehand, but the model was then changed after runs on closely related cycles, and a few weren't calculated. In rev-vdW-DF2 it grew the metal in 13 of 15 that did (7 if every adsorbate crowds every other, and 4 in RPBE), though two of those were only a Cu precursor's own decomposition. The count stayed at 13 until more of nitrogen's steps were added, which made it 14, but that came after these results had been seen, so the gain is no test. It grew the metal in just 2 of 12 more that had been set aside as poorer tests. It grew a conducting nitride in 2 of 10 that did, and only from 450 °C. Of 28 that gave an oxide, another nitride or nothing, it wrongly grew the conductor in 11 (4 with that crowding), and nothing in 14. With O₂ or O₃ as the only co-reactant, all 12 processes of Co, Cu, Ni and W really gave oxides, but it gave the metal in 7. It was off by a mean 122 K (23% of the absolute temperature; +89 K with its sign) in 11 lowest reported temperatures of growth, most of all on the nitrides, against 79 K for guessing their median. In 11 temperatures of decomposition, many only bounds and none on Cu or Ni, it was off by 264 K (51%; +264 K), or 135 K (26%; +84 K) with graphite, against 66 K. Those figures count as 650 °C the 2 that didn't grow below that, and the 7 that didn't decompose (1 with graphite)."], "members": [{"member": "Rh(100)", "note": "With shared crowding, 0 K. The precursor's own deposition leaves 50 K of rev-vdW-DF2's window if its carbon can also become graphite with no barrier. At 325 °C rev-vdW-DF2 favours solid C after Rh(MeCp)(chd), by 0.63 eV an atom. The model keeps such atoms on top, for another dose to remove, so a real film may be less pure, or that solid. The precursor's carbon has no sink in the model's main runs, so any that stays shuts the face, and limits the growth by assumption. A lack of deposition by the precursor alone, or a window's upper end, is therefore no sign that it's stable. In the other limit, if its carbon can also become graphite with no barrier, which may be too easy, the precursor alone first goes on depositing at 275 °C in rev-vdW-DF2. Only bare C atoms and chains become graphite, so any other fragments can jam the face, and delay that by over 100 K. Near or below the simulated amounts of O*, DFT's layers rebuild the face or react, so their saturation is unsure, and a real face may go on reacting.", "rev-vdW-DF2": 200.0, "r²SCAN+rVV10": 150.0, "optB88-vdW": 200.0, "RPBE": 0.0}, {"member": "Rh(111)", "note": "With shared crowding, 0 K. The precursor's own deposition leaves 0 K of rev-vdW-DF2's window if its carbon can also become graphite with no barrier. At 400 °C rev-vdW-DF2 favours solid C after Rh(MeCp)(chd), by 0.81 eV an atom. The model keeps such atoms on top, for another dose to remove, so a real film may be less pure, or that solid. The precursor's carbon has no sink in the model's main runs, so any that stays shuts the face, and limits the growth by assumption. A lack of deposition by the precursor alone, or a window's upper end, is therefore no sign that it's stable. In the other limit, if its carbon can also become graphite with no barrier, which may be too easy, the precursor alone first goes on depositing at 375 °C in rev-vdW-DF2. Only bare C atoms and chains become graphite, so any other fragments can jam the face, and delay that by over 100 K.", "rev-vdW-DF2": 50.0, "r²SCAN+rVV10": 50.0, "optB88-vdW": 50.0, "RPBE": 0.0}, {"member": "Rh(211)", "note": "With shared crowding, 0 K. The precursor's own deposition leaves 0 K of rev-vdW-DF2's window if its carbon can also become graphite with no barrier. At 325 °C rev-vdW-DF2 favours solid C after Rh(MeCp)(chd), by 0.87 eV an atom. The model keeps such atoms on top, for another dose to remove, so a real film may be less pure, or that solid. In the model all sites are alike, and each fragment and top has the best place that was found, so on this face every site can act as the step's edge, and the terraces have no paths of their own. As the precursor lands, a ligand already lets go of much of its hold on the metal, so its binding includes that, and its first barriers aren't those of the whole molecule. Whether a search finds such a form is partly chance, and can make similar precursors' binding differ by over 2 eV. The precursor's carbon has no sink in the model's main runs, so any that stays shuts the face, and limits the growth by assumption. A lack of deposition by the precursor alone, or a window's upper end, is therefore no sign that it's stable. In the other limit, if its carbon can also become graphite with no barrier, which may be too easy, the precursor alone first goes on depositing at 100 °C in rev-vdW-DF2. Only bare C atoms and chains become graphite, so any other fragments can jam the face, and delay that by over 100 K. Growth counts as self-limited at 250 to 275 and 350 to 600 °C in rev-vdW-DF2; 125 and 400 to 550 °C in optB88-vdW, though it's unlimited at a lower temperature. Only thresholds tell the two apart, so it may still rise in step with the dose.", "rev-vdW-DF2": 125.0, "r²SCAN+rVV10": 150.0, "optB88-vdW": 25.0, "RPBE": 0.0}], "agreement": {"margin": 25.0, "all methods but RPBE": {"on_each_member's_sign": {"agree": 2, "disagree": 0, "too_close_to_tell": 1}, "on_each_pair's_order": {"agree": 1, "disagree": 0, "too_close_to_tell": 2}}, "all methods": {"on_each_member's_sign": {"agree": 0, "disagree": 0, "too_close_to_tell": 3}, "on_each_pair's_order": {"agree": 0, "disagree": 0, "too_close_to_tell": 3}}, "r²SCAN+rVV10 against rev-vdW-DF2": {"on_each_member's_sign": {"agree": 3, "disagree": 0}, "on_each_pair's_order": {"agree": 2, "disagree": 0, "too_close_to_tell": 1}, "mean_difference": -8.33, "mean_absolute_difference_as_percent_of_the_mean_size": 20.0, "mean_absolute_difference_in_changes_between_members_as_percent_of_their_mean_size": 50.0}, "optB88-vdW against rev-vdW-DF2": {"on_each_member's_sign": {"agree": 2, "disagree": 0, "too_close_to_tell": 1}, "on_each_pair's_order": {"agree": 2, "disagree": 0, "too_close_to_tell": 1}, "mean_difference": -33.3, "mean_absolute_difference_as_percent_of_the_mean_size": 26.7, "mean_absolute_difference_in_changes_between_members_as_percent_of_their_mean_size": 66.7}, "RPBE against rev-vdW-DF2": {"on_each_member's_sign": {"agree": 0, "disagree": 0, "too_close_to_tell": 3}, "on_each_pair's_order": {"agree": 0, "disagree": 0, "too_close_to_tell": 3}, "mean_difference": -125.0, "mean_absolute_difference_as_percent_of_the_mean_size": 100.0, "mean_absolute_difference_in_changes_between_members_as_percent_of_their_mean_size": 100.0}}}]}